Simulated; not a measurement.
{"material": "Ia-3 Sc₂O₃(100) on Fm-3m PbS(100)", "family": "junctions of semiconductors and insulators", "design": {"substrate": "PbS", "film": "Sc2O3", "fit": 1}, "method": "One abrupt interface between two stoichiometric slabs in vacuum, at 0 K, with the film strained to the substrate. Indices are on the axes of each space group's standard setting. Each crystal was relaxed beforehand in r²SCAN+rVV10 in VASP. The learned potential PET-MAD ranked its faces and endings, and with D3 chose the arrangement, and but for magnetic metals and some other magnets set the film's thinning and inner displacements and each slab's far face, which DFT holds as they are. r²SCAN+rVV10 in our DFT code (PAW, 480 eV, dipole correction) relaxed up to 6 Å on each side of the interface, and the same atoms of each slab alone, for up to three pairs of endings. The values are those of the pair with the highest work of separation less the cost of its two cuts, which is the potential's less what the bare slabs gain in DFT. Band edges are those of the unstrained bulk crystals in HSE06, plus any spin–orbit shift, lined up by the atoms' potentials in each slab's middle, and followed to the interface along any field there. The spin–orbit shifts of PbS are HSE06's own, on that build. They're how far the whole zone's edges move, against the mean potential, when the coupling is turned on.", "check_against_measurements": {"summary": "The valence offsets were compared with published measurements on 103 pairs, whatever face was measured, and the conduction offsets on 40, many of them derived from measured gaps. They were 0.91 and 0.93 eV off (root mean square). Half of the valence offsets were within 0.38 eV, but 19 missed by over 1 eV, and the worst by 3.9 eV. Sorted afterwards, those with a face that is said to be made neutral by a partly filled plane, or with a warning of a field, did no better than predicting no change, and those with a gap of over 6 eV were about 1.2 eV off. The work and the dipole are unchecked. About a fifth of the library was added after this comparison: most of its magnets, ordered alloys and semimetals, every crystal of over 24 atoms, and those with Pr, Nd or a noble gas.", "properties": {"valence offset": {"bar": "missed, with a mean error in a change of 0.92 eV, against a bar of 0.35 and 1.76 for predicting no change", "least_change_taken_as_resolved": "0.95 eV"}, "conduction offset": {"bar": "missed, with a mean error in a change of 0.70 eV, against a bar of 0.35 and 1.42 for predicting no change", "least_change_taken_as_resolved": "0.95 eV"}}}, "known_limit": "Our DFT code often warns that a k-mesh, which is shifted off Γ, lacks the crystal's symmetry. For 107 bulk crystals with that warning, the HSE06 gaps were within 0.1 eV of VASP's. Its effect on the slabs is untested.", "warnings": ["Only those faces of Sc₂O₃ that have small cells were tried, so it may have one of lower energy.", "Nothing tests how far the two crystals would react in time, or whether this interface could be grown. Other faces, endings or oxygen contents can give very different values."], "caution": "Some of these results are doubtful; see the notes after them.", "substrate": {"formula": "PbS", "space_group": "Fm-3m", "lattice_lengths_A": [5.944, 5.944, 5.944], "face": "(100)", "cells_in_the_ending": 1, "outer_planes_before_relaxing": "PbS, PbS at 3.0 Å", "on_the_relaxed_bare_face": "each element's outermost atom lies at a depth of 0.0 Å for Pb and 0.0 Å for S", "hse06_gap_eV": 0.3, "r2scan_rvv10_gap_without_spin_orbit_coupling_eV": 0.59, "spin_orbit_coupling_included": true, "bare_ionisation_energy_eV": 4.41, "bare_electron_affinity_eV": 4.1}, "film": {"formula": "Sc2O3", "space_group": "Ia-3", "lattice_lengths_A": [9.841, 9.841, 9.841], "face": "(100)", "cells_in_the_ending": 1, "outer_planes_before_relaxing": "O, Sc₂ at 1.2 Å, Sc₂ at 1.5 Å, O₇ at 2.3 Å (the cut goes through a plane of O₈, and leaves it partly filled, with O)", "on_the_relaxed_bare_face": "each element's outermost atom lies at a depth of 0.0 Å for O and 0.8 Å for Sc", "note": "The lattice lengths are the unstrained crystal's, and the bare levels the strained film's.", "hse06_gap_eV": 5.69, "r2scan_rvv10_gap_without_spin_orbit_coupling_eV": 4.42, "spin_orbit_coupling_included": false, "bare_ionisation_energy_eV": 7.02, "bare_electron_affinity_eV": 1.34}, "fit": "1 cell of Sc₂O₃(100) on 5 of PbS(100), with [010] along [01-3], in 88.3 Å² and 240 atoms; the film is strained by −4.5% and −4.5% in the plane and +3.9% along its normal", "values": {"valence_offset_eV": -2.7, "conduction_offset_eV": 2.69, "work_of_separation_J_per_m2": 0.81, "shortest_distance_across_A": 2.24, "interface_dipole_eV": -0.08, "alignment": "straddling (type I), with the lower conduction edge in PbS and the higher valence edge in PbS"}, "standard_errors": {}, "definitions": {"valence_offset_eV": "The film's valence edge less the substrate's.", "conduction_offset_eV": "The film's conduction edge less the substrate's.", "work_of_separation_J_per_m2": "The energy to part the interface into two relaxed slabs, with the film still strained.", "shortest_distance_across_A": "The shortest distance between an atom of the substrate and one of the film.", "interface_dipole_eV": "How far joining raises the film's levels against the substrate's, from where a common vacuum level puts them."}, "search": ["the learned potential PET-MAD, with D3's dispersion, relaxed 32 placings of 2 pairs of endings, and has a work of separation of 0.93 J/m² for this one", "PbS ends, before relaxing and in one cell of its face, in PbS, PbS at 3.0 Å", "Sc₂O₃ ends, before relaxing and in one cell of its face, in O, Sc₂ at 1.2 Å, Sc₂ at 1.5 Å, O₇ at 2.3 Å (the cut goes through a plane of O₈, and leaves it partly filled, with O)"], "other_endings": ["in the same DFT with Sc₂O₃ ending in O₂, Sc₂ at 1.2 Å, Sc₂ at 1.5 Å, O₆ at 2.3 Å (the cut goes through a plane of O₈, and leaves it partly filled, with O₂), which ranks 0.11 J/m² behind: valence offset −2.49 eV, conduction offset +2.89 eV, dipole +0.89 eV and work of separation 0.82 J/m², with a bare ionisation energy of 7.79 eV for Sc₂O₃ and O–Pb nearest across (its joined cell's furthest atom, of S, moved 1.29 Å; less sure, for a rearranged joined cell)"], "bonding": "shortest distance across 2.24 Å (O–Pb, the film's atom first); contacts within 1.17 times their covalent radii and 0.7 Å of both atoms' shortest: O–Pb 3.4 per nm² at 2.24–2.42 Å, Sc–S 5.7 per nm² at 2.57–2.79 Å, Sc–Pb 1.1 per nm² at 3.37 Å", "structure": {"cell_A": [[4.203, 8.407, 0.0], [-8.407, 4.203, 0.0], [0.0, 0.0, 57.6]], "symbols": "Pb S Pb S Pb S Pb S Pb S Pb S Pb S Pb S Pb S Pb S Pb S Pb S Pb S Pb S Pb S Pb S Pb S Pb S Pb S Pb S Pb S Pb S Pb S Pb S Pb S Pb S Pb S Pb S Pb S Pb S Pb S Pb S Pb S Pb S Pb S Pb S Pb S Pb S Pb S Pb S O Sc Sc Sc Sc O O O O O O O O O O O Sc Sc Sc Sc Sc Sc Sc Sc O O O O O O O O O O O O Sc Sc Sc Sc Sc Sc Sc Sc O O O O O O O O O O O O Sc Sc Sc Sc Sc Sc Sc Sc O O O O O O O O O O O O Sc Sc Sc Sc Sc Sc Sc Sc O O O O O O O O O O O O Sc Sc Sc Sc Sc Sc Sc Sc O O O O O O O O O O O O Sc Sc Sc Sc Sc Sc Sc Sc O O O O O O O O O O O O Sc Sc Sc Sc Sc Sc Sc Sc O O O O O O O O O O O Sc Sc Sc Sc O", "substrate_atoms": 80, "positions_from_the_learned_potential_A": [[-2.1, 6.31, 6.69], [-4.2, 4.21, 6.74], [-4.2, 4.2, 9.52], [-2.1, 6.3, 9.47], [-2.1, 6.3, 12.62], [-4.2, 4.2, 12.62], [-4.2, 4.2, 15.6], [-2.1, 6.3, 15.6], [-2.1, 6.3, 18.57], [-4.2, 4.2, 18.57], [-4.2, 4.2, 21.54], [-2.1, 6.3, 21.54], [-2.08, 6.3, 24.51], [-4.21, 4.2, 24.61], [-4.05, 4.73, 27.47], [-1.58, 6.36, 27.71], [-2.1, 10.51, 6.69], [-4.2, 8.41, 6.74], [-4.2, 8.4, 9.52], [-2.1, 10.51, 9.47], [-2.1, 10.51, 12.62], [-4.2, 8.41, 12.62], [-4.2, 8.41, 15.6], [-2.1, 10.51, 15.6], [-2.1, 10.51, 18.57], [-4.2, 8.41, 18.57], [-4.2, 8.41, 21.54], [-2.1, 10.51, 21.54], [-2.15, 10.46, 24.43], [-4.22, 8.39, 24.36], [-4.72, 8.72, 28.92], [-2.59, 9.9, 27.2], [-6.3, 6.31, 6.69], [-8.4, 4.21, 6.74], [-4.2, 12.61, 9.52], [-6.3, 6.3, 9.47], [-6.3, 6.3, 12.62], [0.0, 0.0, 12.62], [0.0, 0.0, 15.6], [-6.3, 6.3, 15.6], [-6.3, 6.3, 18.57], [0.0, 0.0, 18.57], [0.0, 0.0, 21.54], [-6.3, 6.3, 21.54], [-6.29, 6.45, 24.58], [-4.21, 12.56, 24.48], [-3.86, 12.39, 27.19], [-6.31, 6.62, 27.47], [2.11, 6.31, 6.69], [0.01, 4.21, 6.74], [0.0, 4.2, 9.52], [2.11, 6.3, 9.47], [2.1, 6.3, 12.62], [0.0, 4.2, 12.62], [0.0, 4.2, 15.6], [2.1, 6.3, 15.6], [2.1, 6.3, 18.57], [0.0, 4.2, 18.57], [0.0, 4.2, 21.54], [2.1, 6.3, 21.54], [2.15, 6.19, 24.66], [-0.02, 4.23, 24.47], [-0.02, 4.07, 28.65], [2.14, 6.69, 27.83], [-2.1, 2.1, 6.69], [0.01, 8.41, 6.74], [0.0, 8.4, 9.52], [-2.1, 2.1, 9.47], [-2.1, 2.1, 12.62], [0.0, 8.41, 12.62], [0.0, 8.41, 15.6], [-2.1, 2.1, 15.6], [-2.1, 2.1, 18.57], [0.0, 8.41, 18.57], [0.0, 8.41, 21.54], [-2.1, 2.1, 21.54], [-2.0, 2.24, 24.67], [0.04, 8.37, 24.45], [-0.07, 8.62, 27.09], [-2.03, 2.18, 27.59], [-3.28, 4.58, 50.91], [1.19, 3.5, 49.67], [-3.91, 6.07, 49.92], [-4.75, 9.56, 49.49], [-2.86, 3.26, 49.49], [-5.29, 7.73, 50.44], [-4.61, 2.5, 48.7], [-0.7, 3.95, 48.94], [3.08, 7.13, 48.83], [-7.04, 6.24, 48.48], [-2.68, 7.11, 48.88], [-0.11, 7.38, 48.19], [-2.12, 1.63, 48.37], [-3.28, 9.84, 48.3], [-3.33, 4.78, 48.27], [2.09, 4.71, 48.34], [-1.4, 5.57, 47.68], [0.33, 9.35, 47.58], [-3.92, 11.55, 47.34], [-5.89, 7.29, 47.07], [1.57, 6.64, 47.45], [-4.76, 3.81, 47.2], [-2.74, 8.22, 47.26], [-0.6, 2.38, 47.37], [-1.3, 9.02, 46.24], [-0.24, 0.67, 46.32], [0.28, 5.65, 46.29], [-5.11, 5.61, 46.26], [-5.14, 10.73, 46.03], [-4.38, 8.15, 46.02], [-1.43, 3.68, 46.07], [-3.89, 2.58, 45.98], [1.09, 2.85, 45.84], [1.21, 8.18, 46.01], [-2.23, 6.55, 46.04], [-6.48, 3.36, 46.08], [-6.88, 5.18, 45.13], [-0.5, 7.35, 45.19], [-1.32, 10.37, 44.78], [-3.92, 6.43, 44.8], [0.16, 4.34, 44.8], [2.84, 8.26, 44.82], [-2.63, 3.14, 44.49], [-4.78, 9.45, 44.44], [-2.25, 1.26, 43.68], [1.89, 4.44, 43.68], [-3.01, 10.25, 43.68], [-3.07, 5.02, 43.68], [-0.21, 6.06, 43.59], [-0.91, 8.63, 43.59], [-8.1, 4.74, 43.59], [-5.62, 5.74, 43.59], [-4.03, 7.84, 43.28], [-0.93, 3.52, 43.28], [2.91, 6.85, 43.28], [-4.39, 2.76, 43.28], [-3.71, 11.55, 42.26], [-5.81, 7.34, 42.26], [-1.61, 5.24, 42.26], [0.49, 9.45, 42.26], [-4.61, 4.5, 42.26], [1.39, 5.98, 42.26], [-0.71, 1.78, 42.26], [-2.51, 8.7, 42.26], [0.81, 2.65, 41.23], [-2.29, 6.97, 41.23], [-6.13, 3.63, 41.23], [1.17, 7.72, 41.23], [-3.01, 4.43, 40.92], [-2.31, 1.85, 40.92], [-3.52, 9.94, 40.92], [-6.0, 8.95, 40.92], [-0.97, 9.23, 40.83], [-5.11, 6.04, 40.84], [-0.21, 0.24, 40.84], [-0.15, 5.46, 40.83], [-0.56, 7.35, 40.05], [-6.86, 5.24, 40.05], [0.79, 4.05, 39.7], [2.3, 8.54, 39.7], [-1.9, 10.64, 39.7], [-3.42, 6.15, 39.7], [-4.76, 9.45, 39.35], [-2.66, 3.14, 39.35], [-4.35, 7.56, 38.56], [-4.42, 2.34, 38.56], [-0.9, 3.94, 38.56], [3.23, 7.13, 38.56], [-6.51, 3.95, 38.48], [-7.21, 6.53, 38.48], [-1.8, 6.85, 38.48], [0.68, 7.84, 38.48], [-1.93, 1.53, 38.16], [-3.03, 9.82, 38.16], [-3.39, 4.75, 38.17], [1.92, 4.86, 38.16], [-1.61, 5.24, 37.14], [0.49, 9.45, 37.14], [-3.71, 11.55, 37.14], [-5.81, 7.35, 37.14], [1.7, 6.6, 37.14], [-4.92, 3.88, 37.14], [-2.81, 8.09, 37.14], [-0.4, 2.4, 37.14], [-1.29, 8.95, 36.12], [-0.18, 0.66, 36.12], [0.17, 5.73, 36.12], [-5.14, 5.62, 36.12], [-5.11, 10.73, 35.8], [-4.41, 8.16, 35.8], [-1.42, 3.64, 35.8], [-3.9, 2.64, 35.8], [1.13, 2.92, 35.72], [1.2, 8.14, 35.72], [-2.31, 6.54, 35.72], [-6.45, 3.36, 35.72], [-6.89, 5.24, 34.96], [-0.55, 7.36, 34.95], [-1.34, 10.35, 34.59], [-4.0, 6.46, 34.62], [0.25, 4.34, 34.62], [2.89, 8.25, 34.59], [-2.64, 3.11, 34.26], [-4.77, 9.45, 34.24], [-2.23, 1.26, 33.48], [1.91, 4.43, 33.45], [-3.03, 10.27, 33.42], [-3.09, 4.99, 33.41], [-0.16, 6.08, 33.39], [-0.91, 8.64, 33.37], [-8.1, 4.73, 33.34], [-5.64, 5.77, 33.45], [-3.99, 7.84, 33.1], [-0.9, 3.53, 33.1], [2.86, 6.87, 33.05], [-4.38, 2.74, 33.08], [-3.82, 11.52, 31.98], [-5.77, 7.37, 31.99], [-1.51, 5.32, 32.19], [0.53, 9.46, 32.07], [-4.74, 4.54, 32.22], [1.45, 5.93, 31.94], [-0.62, 1.86, 32.03], [-2.52, 8.69, 32.05], [0.93, 2.56, 30.99], [-2.19, 6.93, 31.17], [-6.19, 3.64, 31.17], [1.15, 7.71, 30.89], [-2.29, 1.96, 30.84], [-3.43, 9.93, 30.64], [-5.85, 8.98, 30.82], [-0.86, 9.21, 30.49], [-4.9, 5.93, 30.76], [-0.2, 0.22, 30.4], [-0.2, 5.35, 30.66], [-0.69, 7.17, 29.96], [-6.58, 5.29, 29.9], [2.26, 8.85, 29.61], [-1.89, 10.65, 29.64], [-5.8, 3.91, 28.6]], "relaxed_positions_A": [[-2.1, 6.31, 6.69], [-4.2, 4.21, 6.74], [-4.2, 4.2, 9.52], [-2.1, 6.3, 9.47], [-2.1, 6.3, 12.62], [-4.2, 4.2, 12.62], [-4.2, 4.2, 15.6], [-2.1, 6.3, 15.6], [-2.1, 6.3, 18.57], [-4.2, 4.2, 18.57], [-4.2, 4.2, 21.54], [-2.1, 6.3, 21.54], [-2.09, 6.3, 24.49], [-4.22, 4.19, 24.6], [-4.07, 4.74, 27.44], [-1.58, 6.37, 27.7], [-2.1, 10.51, 6.69], [-4.2, 8.41, 6.74], [-4.2, 8.4, 9.52], [-2.1, 10.51, 9.47], [-2.1, 10.51, 12.62], [-4.2, 8.41, 12.62], [-4.2, 8.41, 15.6], [-2.1, 10.51, 15.6], [-2.1, 10.51, 18.57], [-4.2, 8.41, 18.57], [-4.2, 8.41, 21.54], [-2.1, 10.51, 21.54], [-2.15, 10.46, 24.42], [-4.23, 8.38, 24.39], [-4.71, 8.71, 28.91], [-2.58, 9.89, 27.22], [-6.3, 6.31, 6.69], [-8.4, 4.21, 6.74], [-4.2, 12.61, 9.52], [-6.3, 6.3, 9.47], [-6.3, 6.3, 12.62], [0.0, 0.0, 12.62], [0.0, 0.0, 15.6], [-6.3, 6.3, 15.6], [-6.3, 6.3, 18.57], [0.0, 0.0, 18.57], [0.0, 0.0, 21.54], [-6.3, 6.3, 21.54], [-6.29, 6.44, 24.55], [-4.21, 12.56, 24.47], [-3.86, 12.43, 27.18], [-6.28, 6.61, 27.47], [2.11, 6.31, 6.69], [0.01, 4.21, 6.74], [0.0, 4.2, 9.52], [2.11, 6.3, 9.47], [2.1, 6.3, 12.62], [0.0, 4.2, 12.62], [0.0, 4.2, 15.6], [2.1, 6.3, 15.6], [2.1, 6.3, 18.57], [0.0, 4.2, 18.57], [0.0, 4.2, 21.54], [2.1, 6.3, 21.54], [2.15, 6.19, 24.62], [-0.02, 4.23, 24.49], [0.01, 4.13, 28.57], [2.14, 6.69, 27.87], [-2.1, 2.1, 6.69], [0.01, 8.41, 6.74], [0.0, 8.4, 9.52], [-2.1, 2.1, 9.47], [-2.1, 2.1, 12.62], [0.0, 8.41, 12.62], [0.0, 8.41, 15.6], [-2.1, 2.1, 15.6], [-2.1, 2.1, 18.57], [0.0, 8.41, 18.57], [0.0, 8.41, 21.54], [-2.1, 2.1, 21.54], [-2.0, 2.23, 24.64], [0.01, 8.38, 24.46], [-0.06, 8.63, 27.08], [-1.95, 2.18, 27.61], [-3.28, 4.58, 50.93], [1.19, 3.5, 49.69], [-3.91, 6.07, 49.94], [-4.75, 9.56, 49.51], [-2.85, 3.26, 49.51], [-5.29, 7.73, 50.46], [-4.61, 2.5, 48.72], [-0.69, 3.95, 48.96], [3.09, 7.13, 48.86], [-7.04, 6.23, 48.51], [-2.68, 7.11, 48.9], [-0.11, 7.38, 48.21], [-2.12, 1.63, 48.4], [-3.28, 9.84, 48.32], [-3.32, 4.77, 48.29], [2.1, 4.71, 48.36], [-1.39, 5.57, 47.7], [0.34, 9.35, 47.6], [-3.91, 11.55, 47.36], [-5.88, 7.29, 47.09], [1.58, 6.64, 47.47], [-4.76, 3.81, 47.22], [-2.73, 8.22, 47.29], [-0.6, 2.38, 47.39], [-1.3, 9.01, 46.26], [-0.23, 0.67, 46.34], [0.28, 5.65, 46.31], [-5.1, 5.61, 46.28], [-5.13, 10.73, 46.05], [-4.37, 8.15, 46.05], [-1.43, 3.68, 46.09], [-3.88, 2.58, 46.0], [1.09, 2.85, 45.86], [1.21, 8.18, 46.03], [-2.22, 6.55, 46.06], [-6.47, 3.36, 46.1], [-6.87, 5.18, 45.15], [-0.49, 7.35, 45.21], [-1.31, 10.36, 44.8], [-3.92, 6.43, 44.82], [0.17, 4.33, 44.82], [2.84, 8.25, 44.84], [-2.63, 3.14, 44.51], [-4.77, 9.45, 44.47], [-2.24, 1.26, 43.7], [1.89, 4.44, 43.7], [-3.0, 10.24, 43.7], [-3.07, 5.02, 43.7], [-0.2, 6.05, 43.62], [-0.9, 8.63, 43.62], [-8.1, 4.74, 43.62], [-5.62, 5.74, 43.62], [-4.02, 7.83, 43.3], [-0.93, 3.52, 43.3], [2.92, 6.85, 43.3], [-4.38, 2.76, 43.3], [-3.71, 11.55, 42.28], [-5.81, 7.34, 42.28], [-1.6, 5.24, 42.28], [0.5, 9.45, 42.28], [-4.6, 4.5, 42.28], [1.39, 5.98, 42.28], [-0.71, 1.78, 42.28], [-2.5, 8.7, 42.28], [0.82, 2.65, 41.26], [-2.28, 6.96, 41.26], [-6.13, 3.63, 41.26], [1.17, 7.72, 41.26], [-3.0, 4.43, 40.94], [-2.31, 1.85, 40.94], [-3.52, 9.94, 40.94], [-6.0, 8.95, 40.94], [-0.96, 9.23, 40.86], [-5.1, 6.04, 40.86], [-0.21, 0.24, 40.86], [-0.14, 5.46, 40.86], [-0.55, 7.34, 40.07], [-6.86, 5.24, 40.07], [0.79, 4.04, 39.72], [2.31, 8.54, 39.72], [-1.9, 10.64, 39.72], [-3.41, 6.14, 39.72], [-4.76, 9.44, 39.37], [-2.66, 3.14, 39.37], [-4.35, 7.56, 38.59], [-4.41, 2.34, 38.59], [-0.9, 3.94, 38.59], [3.24, 7.12, 38.59], [-6.51, 3.95, 38.5], [-7.21, 6.53, 38.5], [-1.79, 6.84, 38.5], [0.69, 7.84, 38.5], [-1.92, 1.53, 38.19], [-3.03, 9.82, 38.19], [-3.39, 4.75, 38.19], [1.92, 4.86, 38.19], [-1.6, 5.24, 37.17], [0.5, 9.44, 37.17], [-3.71, 11.55, 37.17], [-5.81, 7.34, 37.17], [1.7, 6.6, 37.17], [-4.91, 3.88, 37.17], [-2.81, 8.08, 37.17], [-0.4, 2.4, 37.17], [-1.29, 8.95, 36.14], [-0.18, 0.66, 36.14], [0.18, 5.73, 36.14], [-5.13, 5.62, 36.14], [-5.11, 10.73, 35.83], [-4.41, 8.16, 35.83], [-1.41, 3.64, 35.83], [-3.9, 2.64, 35.83], [1.14, 2.92, 35.74], [1.2, 8.14, 35.75], [-2.31, 6.54, 35.75], [-6.45, 3.36, 35.74], [-6.88, 5.24, 34.97], [-0.54, 7.36, 34.97], [-1.33, 10.35, 34.6], [-3.99, 6.46, 34.63], [0.25, 4.34, 34.62], [2.9, 8.24, 34.6], [-2.64, 3.12, 34.27], [-4.77, 9.45, 34.25], [-2.23, 1.26, 33.5], [1.91, 4.43, 33.47], [-3.03, 10.28, 33.44], [-3.08, 5.0, 33.43], [-0.16, 6.07, 33.41], [-0.91, 8.64, 33.39], [-8.1, 4.73, 33.36], [-5.63, 5.76, 33.46], [-3.98, 7.84, 33.13], [-0.9, 3.53, 33.12], [2.87, 6.86, 33.07], [-4.37, 2.74, 33.09], [-3.81, 11.53, 32.0], [-5.76, 7.37, 32.0], [-1.5, 5.31, 32.19], [0.53, 9.45, 32.08], [-4.72, 4.55, 32.22], [1.45, 5.93, 31.94], [-0.62, 1.86, 32.04], [-2.51, 8.7, 32.06], [0.95, 2.55, 31.04], [-2.17, 6.93, 31.19], [-6.19, 3.66, 31.18], [1.15, 7.72, 30.91], [-2.3, 1.97, 30.86], [-3.43, 9.95, 30.67], [-5.84, 8.98, 30.84], [-0.87, 9.22, 30.52], [-4.88, 5.94, 30.76], [-0.21, 0.24, 30.44], [-0.19, 5.35, 30.66], [-0.69, 7.18, 29.97], [-6.58, 5.31, 29.91], [2.26, 8.86, 29.62], [-1.89, 10.65, 29.65], [-5.8, 3.92, 28.61]], "largest_force_eV_per_A": 0.025}, "notes_on_the_results": {"warnings": ["Spin–orbit coupling may close or invert PbS's gap, so its edges may be out by a few tenths of an eV.", "In the slab of Sc₂O₃, the elements' potentials have shifted from the bulk's by amounts that differ by 0.40 eV, and their mean places its edges.", "Sc₂O₃'s bare levels, and so the dipole, are those of its partly filled plane, and may be far from a real surface's. So may the line-up, where the crystals hardly bond.", "The joined cell has rearranged, moving an atom of Pb in PbS by 1.5 Å, and another search could end elsewhere.", "Alone, the slab of Sc₂O₃ has rearranged, moving an atom of O by 2.4 Å. Its bare levels are that slab's, and the work is measured against it.", "The comparison with measurements had no search of the whole zone, and took every spin–orbit shift from r²SCAN, so it doesn't test how the edges of PbS are found here."]}, "run_times": ["structure search with the learned potential PET-MAD and D3 (240 atoms): 1,262 s on 16 vCPUs (AMD EPYC).", "r²SCAN+rVV10 potentials and edges of a bulk crystal in our DFT code, 2 runs (2 to 40 atoms): 5 to 10 s each on 16 vCPUs (AMD EPYC, Intel Xeon).", "HSE06 band edges of a bulk crystal in our DFT code (2 atoms): 8 s on 16 vCPUs (AMD EPYC).", "HSE06 band edges of a bulk crystal in our DFT code (40 atoms): 41 s on 60 vCPUs (AMD EPYC).", "r²SCAN+rVV10 relaxation of a slab in our DFT code, 5 runs (80 to 240 atoms): 26 to 1,411 s each on 16 vCPUs (AMD EPYC).", "r²SCAN+rVV10 single point of a slab in our DFT code, 5 runs (80 to 240 atoms): 14 to 349 s each on 16 vCPUs (AMD EPYC).", "HSE06 band edges of PbS, at listed points and over the zone, in our DFT code (2 atoms): 9 s on 16 vCPUs (AMD EPYC).", "HSE06 band edges of PbS over the zone, without and with spin–orbit coupling, each started from r²SCAN, in our DFT code (2 atoms): 54 s on 16 vCPUs (Intel Xeon).", "HSE06 band edges of Sc₂O₃, at listed points and over the zone, in our DFT code (40 atoms): 25 s on 16 vCPUs (AMD EPYC)."]}